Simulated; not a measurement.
{"material": "Pm-3m HfRu(110) on F-43m AlSb(110)", "family": "metals on semiconductors and insulators", "design": {"substrate": "AlSb", "film": "HfRu", "fit": 1}, "method": "One abrupt interface between two stoichiometric slabs in vacuum, at 0 K, with the film strained to the substrate. Indices are on the axes of each space group's standard setting. Each crystal was relaxed beforehand in r²SCAN+rVV10 in VASP. The learned potential PET-MAD ranked its faces and endings, and with D3 chose the arrangement, and but for magnetic metals and some other magnets set the film's thinning and inner displacements and each slab's far face, which DFT holds as they are. r²SCAN+rVV10 in our DFT code (PAW, 480 eV, dipole correction) relaxed up to 6 Å on each side of the interface, and the same atoms of each slab alone, for up to three pairs of endings. The values are those of the pair with the highest work of separation less the cost of its two cuts, which is the potential's less what the bare slabs gain in DFT. Band edges are those of the unstrained bulk crystals in HSE06, plus any spin–orbit shift from r²SCAN in VASP, lined up by the atoms' potentials in each slab's middle, and followed to the interface along any field there.", "check_against_measurements": {"summary": "The barriers were compared with published measurements on 249 pairs, whatever face was measured and with a pair's two barriers related by its measured gap, and were 0.45 eV off for electrons and 0.53 for holes (root mean square), with the largest misses on wide gaps. Their differences between two substrates under one metal beat predicting none, though for electrons only narrowly without the gaps of over 5 eV, but those between two metals on one substrate didn't: they were 0.44 eV off against 0.38, though 70% of those measured at 0.2 eV or more had the right sign. The works were compared with those of 62 pairs, mostly from liquid drops on ceramics or glass and then raised by 28% (the median by which the solid metals' calculated surface energies exceed their liquids' measured surface tensions), and were 0.76 J/m² too high on average, most of all on nitrides, SiC and diamond, and their differences were worse than predicting none (1.04 against 0.54 J/m²). The dipole is unchecked. Where two metals' barriers were calculated to differ by 0.65 eV or more, the measured difference was typically a third of that, so a ranking of metals is the calculation's, and may not hold in real contacts. The 25 electron barriers that were calculated at 0.6 eV or less, with 1.5 eV or more for holes, were 0.5 eV too low on average. About a fifth of the library was added after this comparison: most of its magnets, ordered alloys and semimetals, every crystal of over 24 atoms, and those with Pr, Nd or a noble gas. Eleven electron barriers with those metals, seven of them Cr's, were then 0.77 eV off, or 0.43 without Cr on BN, which was 2.2 eV too low. Three more were stopped unfinished.", "properties": {"electron barrier": {"bar": "missed, with an error in a change of substrate of 0.63 eV, against a bar of 0.40 and 1.31 for predicting no change", "least_change_taken_as_resolved": "0.65 eV"}, "hole barrier": {"bar": "missed, with an error in a change of substrate of 0.80 eV, against a bar of 0.40 and 1.71 for predicting no change", "least_change_taken_as_resolved": "0.8 eV"}}, "failed": {"a barrier's change between two metals on one substrate": "an error of 0.44 eV, against a bar of 0.40 and 0.38 for predicting no change", "work of separation": "an error in a change of 1.04 J/m², against a bar of 0.45 and 0.54 for predicting no change"}}, "known_limit": "Against measurements of liquid metals on crystals with a gap, this method's works of separation did worse than predicting no change. They are those of ideal, clean faces, and can be many times the measured ones, above all on diamond, SiC and nitrides. Our DFT code often warns that a k-mesh, which is shifted off Γ, lacks the crystal's symmetry. For 107 bulk crystals with that warning, the HSE06 gaps were within 0.1 eV of VASP's. Its effect on the slabs is untested.", "warnings": ["Nothing tests how far the two crystals would react in time, or whether this interface could be grown. Other faces, endings or oxygen contents can give very different values."], "substrate": {"formula": "AlSb", "space_group": "F-43m", "lattice_lengths_A": [6.165, 6.165, 6.165], "face": "(110)", "cells_in_the_ending": 1, "outer_planes_before_relaxing": "AlSb, AlSb at 2.2 Å", "on_the_relaxed_bare_face": "each element's outermost atom lies at a depth of 0.0 Å for Sb and 0.8 Å for Al", "hse06_gap_eV": 1.55, "r2scan_rvv10_gap_without_spin_orbit_coupling_eV": 1.45, "spin_orbit_coupling_included": true, "bare_ionisation_energy_eV": 5.07, "bare_electron_affinity_eV": 3.52}, "film": {"formula": "HfRu", "space_group": "Pm-3m", "lattice_lengths_A": [3.219, 3.219, 3.219], "face": "(110)", "cells_in_the_ending": 1, "outer_planes_before_relaxing": "HfRu, HfRu at 2.3 Å", "on_the_relaxed_bare_face": "each element's outermost atom lies at a depth of 0.0 Å for Hf and 0.2 Å for Ru", "note": "The lattice lengths are the unstrained crystal's, and the bare levels the strained film's.", "bare_work_function_eV": 4.6}, "fit": "2 cells of HfRu(110) on 1 of AlSb(110), with [1-10] along [1-10], in 26.9 Å² and 46 atoms; the film is strained by −4.2% and −4.2% in the plane and +3.5% along its normal", "values": {"electron_barrier_eV": 0.89, "hole_barrier_eV": 0.67, "work_of_separation_J_per_m2": 2.42, "shortest_distance_across_A": 2.44, "interface_dipole_eV": 0.2}, "standard_errors": {}, "definitions": {"electron_barrier_eV": "The substrate's conduction edge less the Fermi level.", "hole_barrier_eV": "The Fermi level less the substrate's valence edge.", "work_of_separation_J_per_m2": "The energy to part the interface into two relaxed slabs, with the film still strained.", "shortest_distance_across_A": "The shortest distance between an atom of the substrate and one of the film.", "interface_dipole_eV": "How far joining raises the film's levels against the substrate's, from where a common vacuum level puts them."}, "search": ["the learned potential PET-MAD, with D3's dispersion, relaxed 32 placings, and has a work of separation of 2.45 J/m² for this one", "AlSb ends, before relaxing and in one cell of its face, in AlSb, AlSb at 2.2 Å", "HfRu ends, before relaxing and in one cell of its face, in HfRu, HfRu at 2.3 Å"], "other_endings": [], "bonding": "shortest distance across 2.44 Å (Ru–Al, the film's atom first); contacts within 1.17 times their covalent radii and 0.7 Å of both atoms' shortest: Ru–Al 7.4 per nm² at 2.44–3.02 Å, Hf–Sb 7.4 per nm² at 2.85–3.03 Å, Hf–Al 7.4 per nm² at 3.07 Å", "structure": {"cell_A": [[4.359, 0.0, 0.0], [0.0, 6.165, 0.0], [0.0, 0.0, 50.4]], "symbols": "Al Sb Al Sb Al Sb Al Sb Al Sb Al Sb Al Sb Al Sb Al Sb Al Sb Al Sb Hf Ru Hf Ru Hf Ru Hf Ru Hf Ru Hf Ru Hf Ru Hf Ru Hf Ru Hf Ru Hf Ru Hf Ru", "substrate_atoms": 22, "positions_from_the_learned_potential_A": [[4.35, 0.49, 7.86], [2.18, 1.73, 7.05], [2.18, 3.06, 9.38], [0.0, 4.61, 9.52], [4.36, 0.02, 11.68], [2.18, 1.57, 11.63], [2.18, 3.08, 13.84], [0.0, 4.62, 13.84], [0.0, 0.0, 16.02], [2.18, 1.54, 16.02], [2.18, 3.08, 18.2], [0.0, 4.62, 18.2], [0.0, 0.0, 20.38], [2.18, 1.54, 20.38], [2.18, 3.08, 22.56], [0.0, 4.62, 22.56], [4.35, 6.16, 24.73], [2.18, 1.52, 24.7], [2.17, 3.12, 26.8], [4.35, 4.64, 26.93], [4.35, 5.79, 29.37], [2.17, 1.51, 28.93], [4.35, 0.2, 43.35], [2.17, 1.74, 43.06], [2.17, 0.2, 40.93], [4.35, 1.74, 40.87], [4.35, 0.21, 38.53], [2.17, 1.75, 38.53], [2.17, 0.2, 36.17], [4.35, 1.75, 36.17], [4.35, 0.21, 33.8], [2.17, 1.76, 33.78], [2.17, 0.19, 31.44], [4.35, 1.76, 31.51], [4.35, 3.29, 43.35], [2.17, 4.83, 43.06], [2.17, 3.29, 40.93], [4.35, 4.83, 40.87], [4.35, 3.29, 38.53], [2.17, 4.83, 38.53], [2.17, 3.29, 36.17], [4.35, 4.83, 36.19], [4.35, 3.28, 33.79], [2.17, 4.82, 33.85], [2.17, 3.36, 31.32], [4.35, 4.85, 31.62]], "relaxed_positions_A": [[4.35, 0.49, 7.86], [2.18, 1.73, 7.05], [2.18, 3.06, 9.38], [0.0, 4.61, 9.52], [4.36, 0.02, 11.68], [2.18, 1.57, 11.63], [2.18, 3.08, 13.84], [0.0, 4.62, 13.84], [0.0, 0.0, 16.02], [2.18, 1.54, 16.02], [2.18, 3.08, 18.2], [0.0, 4.62, 18.2], [0.0, 0.0, 20.38], [2.18, 1.54, 20.38], [2.18, 3.08, 22.56], [0.0, 4.62, 22.56], [4.36, 6.16, 24.75], [2.18, 1.52, 24.7], [2.18, 3.13, 26.82], [4.36, 4.65, 26.95], [4.35, 5.82, 29.37], [2.18, 1.51, 28.94], [4.35, 0.2, 43.35], [2.17, 1.74, 43.07], [2.17, 0.2, 40.93], [4.35, 1.74, 40.87], [4.35, 0.2, 38.53], [2.17, 1.74, 38.53], [2.17, 0.2, 36.18], [4.35, 1.74, 36.18], [4.35, 0.21, 33.82], [2.17, 1.75, 33.8], [2.17, 0.19, 31.46], [4.35, 1.77, 31.53], [4.35, 3.28, 43.35], [2.17, 4.82, 43.07], [2.17, 3.28, 40.93], [4.35, 4.82, 40.87], [4.35, 3.28, 38.53], [2.17, 4.82, 38.53], [2.17, 3.29, 36.17], [4.35, 4.83, 36.18], [4.35, 3.28, 33.79], [2.17, 4.82, 33.85], [2.17, 3.35, 31.34], [4.35, 4.85, 31.62]], "largest_force_eV_per_A": 0.034}, "run_times": ["structure search with the learned potential PET-MAD and D3 (46 atoms): 91 s on 16 vCPUs (AMD EPYC).", "r²SCAN+rVV10 potentials and edges of a bulk crystal in our DFT code (2 atoms): 8 s on 16 vCPUs (AMD EPYC).", "HSE06 band edges of a bulk crystal in our DFT code (2 atoms): 15 s on 16 vCPUs (AMD EPYC).", "r²SCAN+rVV10 relaxation of a slab in our DFT code, 3 runs (22 to 46 atoms): 18 to 121 s each on 16 vCPUs (AMD EPYC, Intel Xeon).", "r²SCAN+rVV10 single point of a slab in our DFT code, 3 runs (22 to 46 atoms): 21 to 167 s each on 16 vCPUs (AMD EPYC, Intel Xeon)."]}